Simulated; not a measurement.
{"reaction": "HfF4 + H2O2 → Hf(OOH)F3 + HF", "what": "Protolysis in the gas: the OOH of H2O2 takes the place of F on Hf, and that leaves with its H.", "about": "One reaction of two uncharged molecules in the gas. The first is a precursor for atomic layer or chemical vapour deposition, a fragment of one or the product of its earlier exchanges, and the other a co-reactant, etchant, by-product or radical that it may meet. Such reactions run where doses overlap, and are only analogues of those on a surface. The reaction was listed by rule, so the same pair may react faster in another way, and its molecules may never have been made. Each is taken as a monomer, though some, such as BH3 and many of Al's, dimerise. Formulas show which atoms are joined, and no multiple bonds.", "method": {"program": "PySCF 2.15.1, in Gaussian basis sets with density fitting. Elements beyond Kr have scalar-relativistic core potentials, and lighter ones no relativity.", "search": "The learned potential OrbMol-v2 searched each molecule's shapes, conformers and spins. It sought the path from random guesses with the bonds half made, and by drawing the free molecules together, and followed each saddle down on both sides. Isomers of one complex are taken to interconvert freely.", "structures": "The lowest few forms of each molecule and the lowest path's saddles were relaxed in ωB97X-D3(BJ), in def2-TZVP with def2-SVP on C and H. So were that path's intermediates, and the reactants' complex and the deepest one where the potential binds them by over 34 kJ/mol, in one whole spin. That functional also gave the harmonic vibrations (by finite differences), the dipoles, the Mayer bond orders and the Hirshfeld charges, whose free atoms are spherical, spin-restricted Hartree–Fock ones.", "energies": "Single points on those structures in def2-TZVPD, with no counterpoise correction. ωB97M-V is the main method, and each molecule has the spin that is lowest in it. Open shells are unrestricted, and so is a singlet saddle, pair's complex or molecule with a partly filled d shell, where ωB97X-D3(BJ) finds that lower. Those states were tested for stability only in that functional, from which the others start. The d⁰ molecules of Cr, Ru and Os were tested too, unless a doubt says otherwise, but are taken as open shells only where all four functionals prefer that by 8 kJ/mol or more, since exact exchange favours it. Other singlet molecules are restricted and untested. r²SCAN has no exact exchange, and usually puts barriers too low. Spin–orbit coupling is left out, but for the levels of free O, OH and halogen atoms, which are from separate first-order PBE0 runs in our DFT code.", "CCSD(T)": "On restricted Hartree–Fock orbitals with a frozen core, in def2-TZVPP, plus MP2's change on going to def2-QZVPP. It isn't extrapolated to a complete basis. Transition metals' outer s and p shells, and the d shells of Ga to Br and In to I, are correlated in these valence bases with no counterpoise correction, which overbinds their saddles and complexes (by up to 26 kJ/mol, or 39%, in a few tests in MP2).", "thermal_terms": "Ideal gases at 1 bar, of rigid rotors with unscaled harmonic vibrations, each in one conformer. The entropy of modes under about 100 cm⁻¹ is damped by Grimme's formula. All the methods share these terms.", "rates": "Transition-state theory from the free reactants over each saddle, with Eckart's tunnelling. That is in series with their meeting, as hard spheres 5 Å across, and with the products' parting, by detailed balance with such a meeting (or for a single product, with its falling apart at kT/h). They're forward rates, in the limit of high pressure, with any complex in a steady state. An error of 10 kJ/mol changes one eightfold at 300 °C. The shared entropies' error can be tenfold too, and isn't in the spread."}, "known_errors": ["Against measurements on small molecules, ωB97M-V missed three of our five marks. Its reaction enthalpies are off by 7 kJ/mol on average (8%) in 27 cases with no transition metal, which passed, and by 20 (24%) in 14 with one, which missed. Its 16 rates of abstraction are off threefold on average, which passed. Its 12 other rates are off twentyfold, and their changes between like cases by 106%, which missed. The worst are its only two of transition metals: Ti(NMe2)4 with NH3 is ten million times too slow, for no known reason, and Fe(CO)4 with H2, which changes spin, 20,000 times too fast. Its 20 activation energies are off by 7 kJ/mol (42%), which missed. In that order CCSD(T), which lacks that Ti case, is off by 6%, 16%, elevenfold, eightfold and 21%. Four more cases have no calculated rate. Nearly all the rates are of silanes and germanes, and none is of Mo, W, Ru, Rh or Ir, nor of an exchange between centres, a silylation, an addition to an oxo or a transfer of O.", "In 47 random cases with a rate, most of them small, a separate search from other random starts gave one over ten times higher in 1 (2%), by 300,000 times, and over ten times lower in 2.", "DFT refines only the potential's lowest saddle for a stage, unless that fails. "], "molecules": {"HfF4": {"spin": "singlet", "reacting_bonds": ["Hf–F 1.90 Å, order 0.98"], "charges_e": ["Hf +1.07"], "dipole_D": 0.01, "symmetry_number": 12}, "H2O2": {"spin": "singlet", "reacting_bonds": ["H–O 0.97 Å, order 0.98"], "dipole_D": 1.85, "symmetry_number": 2}, "Hf(OOH)F3": {"spin": "singlet", "reacting_bonds": ["Hf–O 2.02 Å, order 0.83; summed over that group's 2 donor atoms, 1.17"], "charges_e": ["Hf +0.95"], "dipole_D": 2.45, "symmetry_number": 1}, "HF": {"spin": "singlet", "reacting_bonds": ["H–F 0.93 Å, order 0.97"], "dipole_D": 1.9, "symmetry_number": 1}}, "reaction_enthalpy_at_298_K_kJ_mol": {"ωB97M-V": 28.5, "PW6B95-D3(BJ)": 28.6, "PBE0-D3(BJ)": 30.6, "r²SCAN-D4": 27.1, "CCSD(T)": 19.4, "range": "11.2 kJ/mol, 42% of their mean size", "signs": "agree"}, "of_which_zero_point_kJ_mol": -5.2, "reaction_entropy_at_298_K_J_mol_K": -3.5, "ωB97M-V_reaction_free_energy_at_1_bar_kJ_mol": {"100 °C": 29.9, "200 °C": 30.4, "300 °C": 30.7, "400 °C": 30.9}, "paths": [{"whole_spin": "singlet", "tries": 72, "path": "The lowest found. A lower one may exist.", "stages": [{"no_barrier": "On the potential the free products can fall together into the reactants' complex with no barrier. ωB97X-D3(BJ) single points at 20 places on that approach, from +0 to -116 kJ/mol over those molecules in their lowest spins, show none over 4 kJ/mol, though one between two of them wouldn't show, and that functional and basis tend to bind more than ωB97M-V does."}], "lowest_complexes_found": [{"what": "the reactants' complex", "enthalpy_over_the_free_reactants_at_298_K_kJ_mol": {"ωB97M-V": -72.7, "PW6B95-D3(BJ)": -67.4, "PBE0-D3(BJ)": -66.4, "r²SCAN-D4": -73.2, "range": "6.8 kJ/mol, 10% of their mean size", "signs": "agree"}, "entropy_at_298_K_J_mol_K": -139.8, "parting": ["Hf–F 1.95 Å, order 0.83", "H–O 0.98 Å, order 0.94"], "forming": ["Hf–O 2.38 Å, order 0.26; summed over that group's 2 donor atoms, 0.29", "H–F 1.88 Å, order 0.05"], "charge_on_the_first_reactants_atoms_e": -0.17}]}], "rates": {"no_saddle": "The methods enter only by the reaction's free energy, so their agreement says nothing of the rate's error.", "°C": [100, 200, 300, 400], "log10_rate_constant_cm3_per_molecule_and_s": {"ωB97M-V": [-13.5, -12.6, -12.0, -11.6], "PW6B95-D3(BJ)": [-13.5, -12.6, -12.0, -11.6], "PBE0-D3(BJ)": [-13.8, -12.8, -12.2, -11.7], "r²SCAN-D4": [-13.3, -12.4, -11.9, -11.5], "CCSD(T)": [-12.2, -11.6, -11.2, -10.9], "range": [1.6, 1.2, 1.0, 0.8]}, "ωB97M-V_log10_chance_per_collision": [-4.1, -3.3, -2.7, -2.3], "ωB97M-V_limited_at_300_°C_by": "the products' parting, so this is only a ceiling, and the need to line up can make the real rate far lower"}, "run_times": ["search over shapes, conformers and spins, with the learned potential OrbMol-v2, 4 runs (2 to 7 atoms): 12 to 22 s each on 4 vCPUs (AMD EPYC).", "ωB97X-D3(BJ) relaxations and vibrations, and single points in four functionals, in PySCF, 2 runs (5 to 7 atoms): 80 to 187 s each on 8 vCPUs (AMD EPYC, Intel Xeon).", "ωB97X-D3(BJ) relaxations and vibrations, and single points in four functionals, in PySCF, 2 runs (2 to 4 atoms): 10 to 23 s each on 4 vCPUs (AMD EPYC).", "search for a reaction's path, with the learned potential OrbMol-v2 (9 atoms): 168 s on 16 vCPUs (AMD EPYC).", "ωB97X-D3(BJ) single points along a path, in PySCF (9 atoms): 187 s on 8 vCPUs (AMD EPYC).", "ωB97X-D3(BJ) relaxation of a complex, its vibrations, and single points in four functionals, in PySCF (9 atoms): 342 s on 8 vCPUs (AMD EPYC).", "CCSD(T) in a triple-zeta basis, and MP2 in that and a quadruple-zeta one, in PySCF, 2 runs (5 to 7 atoms): 209 to 584 s each on 8 vCPUs (AMD EPYC).", "CCSD(T) in a triple-zeta basis, and MP2 in that and a quadruple-zeta one, in PySCF, 2 runs (2 to 4 atoms): 4 to 10 s each on 4 vCPUs (AMD EPYC)."]}